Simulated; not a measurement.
{"formula": "La8IrIn3", "space_group": "P6_3mc", "property": "Bader charges", "method": {"name": "r²SCAN, with Bader's analysis of the density", "program": "our DFT code", "known_error": "In our tests on over 100 crystals, our DFT code's and VASP's mean charges of an element differed by 0.01 e in the median, and by about 0.3 e at most, in perchlorates, where our DFT code's match a calculation with all the electrons."}, "notes": ["Sites are numbered by element in the order of the structure's list, and are given only where an element's atoms differ by 0.05 e or more.", "A Bader charge is not an oxidation state: in a salt it's usually smaller, and in an alloy it also counts how the atoms share the space.", "Our own script averages the atoms' charges, and gives any maximum of the density on a bond between two like atoms of a non-metal or metalloid to those atoms.", "Electrons between the atoms, as in an electride, count as an atom's unless the density has a maximum there.", "The values leave out spin–orbit coupling."], "structure": {"cell": {"a": 11.052, "c": 7.275}, "sites": [["La", "2a", 0, 0, 0], ["La", "2b", "1/3", "2/3", 0.1207], ["La", "6c", 0.1761, 0.8239, 0.7801], ["La", "6c", 0.4647, 0.5353, 0.5111], ["Ir", "2b", "1/3", "2/3", 0.7179], ["In", "6c", 0.1641, 0.8359, 0.2551]], "relaxed_in": "r²SCAN", "starting_structure": "a guess, made by putting other elements into another crystal's structure, and relaxing or resizing it with learned potentials"}, "values": {"mean_charges_e": {"La": 1.0, "Ir": -2.49, "In": -1.85}, "charges_of_unlike_sites_e": {"La1": 1.02, "La2": 1.09, "La3": 1.02, "La4": 0.96}, "mean_basin_volumes_Å3": {"La": 27.8, "Ir": 35.4, "In": 42.2}}, "ground_state": {"method": "r²SCAN", "program": "our DFT code", "energy_above_hull_meV_per_atom": 0, "magnetic_order": "none"}, "run_times": {"this_property": ["Our DFT code, r²SCAN single point with Bader charges (24 atoms, 175 k-points): 44 s on 16 vCPUs (AMD EPYC)."]}}